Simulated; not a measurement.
{"material": "amorphous Si₄₉Al₃₉Sr₁₂ oxynitride with 9% N", "family": "silicate, aluminate and oxynitride glasses", "design": {"Al": 39, "Mg": 0, "Sr": 12, "La": 0, "Y": 0, "Sc": 0, "Ta": 0, "Ti": 0, "nitrogen": 9}, "nominal_atomic_percent": {"Si": 18.76, "Al": 14.93, "Sr": 4.59, "O": 56.17, "N": 5.55}, "method": "One small cell of this glass, which a learned potential quenched from the melt. r²SCAN in the DFT code relaxed the atoms without spin, in a cell whose volume the potential had set, and HSE06 was run on the result. A gap lies between a cell's highest filled and lowest empty levels at Γ, so tail and defect states count. The formation energy is from the elements' crystals and O₂ and N₂ molecules, with no correction. The quench is many orders of magnitude faster than any real melt's, and the glass has no hydrogen or pores, so a deposited film may be denser or lighter. This composition may crystallise, unmix or lose nitrogen when it is really melted.", "check_against_measurements": "None of these values has been checked against measurements.", "atoms_in_the_cell": {"Al": 13, "N": 5, "O": 45, "Si": 15, "Sr": 3}, "shows_crystalline_order": false, "formation_energy_ev_per_atom": -2.822, "r2scan_gap_ev": 4.165, "hse06_gap_ev": 5.159, "relaxation": {"converged": true, "steps": 7, "energy_change_ev": -0.101, "largest_force_left_ev_per_angstrom": 0.056}, "structure_from_the_learned_potential": {"cubic_cell_side_angstrom": 10.285, "positions_angstrom": {"Al": [[5.092, 1.373, 5.185], [1.385, 7.118, 8.661], [2.765, 7.151, 3.884], [7.865, 5.502, 5.385], [4.491, 5.789, 6.336], [6.677, 6.795, 7.494], [8.452, 8.585, 3.896], [8.59, 5.038, 2.228], [10.209, 6.078, 4.352], [8.741, 5.773, 8.656], [3.17, 2.926, 7.016], [3.421, 10.091, 3.134], [1.742, 8.644, 5.683]], "N": [[9.266, 4.082, 8.865], [8.562, 9.414, 10.103], [1.31, 3.279, 7.128], [2.842, 7.488, 9.771], [1.181, 3.253, 4.24]], "O": [[8.6, 6.906, 4.477], [8.859, 9.819, 5.07], [3.006, 8.893, 4.346], [1.126, 7.287, 4.641], [8.301, 1.796, 10.071], [5.103, 5.16, 0.96], [8.26, 5.989, 7.036], [7.736, 4.353, 3.733], [7.006, 5.894, 9.194], [0.75, 2.841, 9.877], [4.858, 7.024, 7.776], [5.059, 0.531, 3.525], [4.06, 4.358, 7.132], [7.575, 1.477, 3.204], [0.329, 0.549, 0.997], [0.775, 8.28, 0.662], [4.305, 9.454, 8.757], [3.139, 9.371, 1.56], [5.475, 7.565, 0.026], [1.287, 5.369, 8.993], [9.636, 1.923, 5.865], [1.82, 7.916, 7.214], [1.028, 10.226, 5.679], [5.341, 0.269, 6.453], [6.188, 2.683, 4.981], [6.46, 0.326, 1.168], [9.186, 3.604, 1.376], [6.378, 0.664, 8.882], [6.204, 5.95, 5.908], [5.933, 3.112, 2.269], [3.556, 3.841, 3.008], [2.555, 1.314, 3.048], [10.131, 5.667, 2.686], [3.67, 6.218, 4.921], [2.561, 6.901, 2.173], [6.884, 9.06, 3.336], [3.843, 1.618, 8.067], [7.396, 8.346, 7.884], [7.495, 6.102, 1.408], [9.513, 9.963, 7.639], [9.717, 4.705, 5.457], [3.523, 2.245, 5.292], [9.418, 9.098, 2.516], [3.633, 3.013, 0.634], [9.749, 7.363, 8.759]], "Si": [[2.378, 8.027, 1.003], [6.866, 2.954, 3.572], [0.351, 3.299, 5.69], [2.694, 2.719, 3.898], [4.349, 7.86, 9.13], [9.886, 9.404, 0.986], [6.261, 6.166, 0.378], [9.34, 2.998, 10.168], [9.789, 0.277, 6.143], [7.409, 0.445, 10.119], [4.578, 3.761, 1.656], [5.013, 0.449, 8.013], [6.543, 0.211, 2.769], [0.668, 3.932, 8.541], [8.797, 8.765, 8.524]], "Sr": [[2.538, 1.052, 10.252], [10.146, 1.255, 3.24], [1.603, 4.693, 1.35]]}}, "structure_relaxed_by_dft": {"cubic_cell_side_angstrom": 10.285, "positions_angstrom": {"Al": [[5.106, 1.39, 5.186], [1.38, 7.116, 8.655], [2.757, 7.154, 3.883], [7.851, 5.5, 5.394], [4.467, 5.772, 6.313], [6.65, 6.798, 7.475], [8.418, 8.586, 3.908], [8.598, 5.033, 2.227], [10.201, 6.086, 4.354], [8.697, 5.769, 8.648], [3.196, 2.937, 7.03], [3.408, 10.101, 3.135], [1.723, 8.653, 5.685]], "N": [[9.297, 4.115, 8.876], [8.573, 9.417, 10.103], [1.33, 3.299, 7.136], [2.831, 7.545, 9.755], [1.195, 3.261, 4.251]], "O": [[8.582, 6.894, 4.467], [8.836, 9.82, 5.08], [3.013, 8.896, 4.353], [1.111, 7.303, 4.627], [8.334, 1.799, 10.106], [5.06, 5.149, 0.942], [8.243, 6.013, 7.028], [7.755, 4.329, 3.721], [6.959, 5.876, 9.168], [0.774, 2.842, 9.874], [4.839, 7.038, 7.758], [5.055, 0.556, 3.518], [4.083, 4.359, 7.154], [7.559, 1.474, 3.248], [0.354, 0.519, 1.029], [0.747, 8.24, 0.71], [4.352, 9.469, 8.75], [3.107, 9.386, 1.563], [5.466, 7.551, 0.026], [1.357, 5.367, 9.018], [9.637, 1.926, 5.87], [1.795, 7.913, 7.206], [1.013, 10.236, 5.667], [5.393, 0.286, 6.451], [6.131, 2.755, 4.958], [6.486, 0.333, 1.172], [9.24, 3.617, 1.377], [6.412, 0.691, 8.879], [6.183, 5.958, 5.893], [5.964, 3.11, 2.217], [3.587, 3.814, 3.008], [2.543, 1.322, 3.052], [10.14, 5.663, 2.69], [3.596, 6.164, 4.921], [2.575, 6.896, 2.167], [6.851, 9.059, 3.34], [3.875, 1.626, 8.073], [7.395, 8.343, 7.87], [7.491, 6.06, 1.374], [9.537, 9.941, 7.638], [9.707, 4.699, 5.462], [3.521, 2.226, 5.311], [9.389, 9.108, 2.532], [3.631, 2.978, 0.628], [9.739, 7.348, 8.755]], "Si": [[2.366, 8.028, 1.007], [6.851, 2.96, 3.56], [0.355, 3.3, 5.702], [2.709, 2.717, 3.915], [4.358, 7.871, 9.119], [9.883, 9.39, 1.013], [6.236, 6.144, 0.363], [9.364, 3.012, 10.169], [9.781, 0.277, 6.144], [7.429, 0.458, 10.121], [4.581, 3.732, 1.635], [5.045, 0.465, 8.009], [6.544, 0.218, 2.78], [0.698, 3.955, 8.558], [8.794, 8.758, 8.525]], "Sr": [[2.52, 1.017, 10.21], [10.166, 1.233, 3.259], [1.621, 4.672, 1.358]]}}, "run_times": ["a learned potential's quench at 7 K/ps in LAMMPS, 4 melts to a run, 4 runs (399 to 402 atoms): 2,707 to 3,146 s each on 4 vCPUs (Intel Xeon).", "a learned potential's quench of 6 small cells in LAMMPS (81 atoms): 184 s on 4 vCPUs (Intel Xeon).", "r²SCAN relaxation, 6 runs (78 to 81 atoms): 23 to 72 s each on 16 vCPUs (AMD EPYC, Intel Xeon).", "r²SCAN single point, 6 runs (78 to 81 atoms): 7 to 15 s each on 16 vCPUs (AMD EPYC, Intel Xeon).", "HSE06 single point, 6 runs (78 to 81 atoms): 20 to 43 s each on 16 vCPUs (AMD EPYC, Intel Xeon)."]}